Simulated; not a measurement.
{"material": "amorphous As₃₅Ge₁₅Si₇Te₄₃", "family": "chalcogenide glasses", "design": {"Ge": 15, "As": 35, "Sb": 0, "Si": 7, "Ga": 0, "chalcogens": {"Te": 100}}, "nominal_atomic_percent": {"As": 35, "Ge": 15, "Si": 7, "Te": 43.0}, "method": "One small cell of this glass, which a learned potential quenched from the melt. r²SCAN-D3 in the DFT code relaxed the atoms without spin, in a cell whose volume the potential had set, and HSE06 was run on the result. A gap lies between a cell's highest filled and lowest empty levels at Γ. The gap without tail states leaves about four orbitals per hundred atoms out of each band. The formation energy is from the elements' crystals, with no correction. The quench is many orders of magnitude faster than any real melt's, and the glass has no hydrogen or pores, so a deposited film may be denser or lighter. This composition may crystallise or unmix when it is really melted. In tests r²SCAN-D3 lowered the potential's resting cells by 20 to 75 meV/atom, so the potential's structures are approximate.", "check_against_measurements": "None of these values has been checked against measurements.", "atoms_in_the_cell": {"As": 28, "Ge": 12, "Si": 6, "Te": 35}, "shows_crystalline_order": false, "formation_energy_ev_per_atom": 0.081, "r2scan_gap_ev": 0.537, "r2scan_gap_without_tail_states_ev": 1.051, "hse06_gap_ev": 0.832, "hse06_gap_without_tail_states_ev": 1.392, "relaxation": {"converged": true, "steps": 12, "energy_change_ev": -2.615, "largest_force_left_ev_per_angstrom": 0.041}, "structure_from_the_learned_potential": {"cubic_cell_side_angstrom": 13.671, "positions_angstrom": {"As": [[0.228, 10.164, 11.052], [12.666, 11.838, 0.384], [7.3, 11.923, 11.063], [6.105, 12.624, 8.965], [8.959, 6.725, 8.298], [5.06, 11.68, 2.706], [2.354, 12.872, 9.512], [0.708, 5.074, 7.696], [8.668, 2.37, 3.417], [6.567, 3.624, 3.055], [7.571, 0.415, 4.577], [11.379, 0.322, 3.413], [9.855, 7.168, 11.988], [7.42, 5.08, 1.199], [6.985, 8.214, 8.03], [12.127, 6.266, 12.449], [1.672, 9.337, 8.23], [11.968, 11.612, 10.325], [8.748, 8.082, 6.256], [12.958, 3.658, 1.352], [1.578, 12.111, 11.764], [13.559, 1.12, 4.426], [3.947, 7.052, 5.732], [2.49, 2.882, 10.22], [4.488, 0.346, 10.194], [3.572, 4.748, 4.82], [0.917, 1.213, 9.151], [9.854, 3.624, 9.831]], "Ge": [[8.401, 6.946, 2.481], [1.847, 7.186, 6.987], [1.34, 5.176, 3.879], [8.964, 1.795, 0.811], [5.952, 8.329, 13.413], [7.843, 0.732, 8.706], [3.602, 10.736, 11.765], [5.538, 5.852, 13.329], [9.602, 2.918, 5.764], [13.135, 3.535, 3.86], [2.988, 12.528, 3.762], [3.041, 5.183, 13.221]], "Si": [[6.415, 13.618, 2.556], [0.977, 4.689, 10.034], [9.261, 4.141, 0.011], [8.872, 4.99, 11.523], [11.249, 5.207, 0.748], [1.654, 10.945, 6.42]], "Te": [[10.526, 11.51, 12.526], [11.647, 1.354, 0.92], [6.176, 11.054, 4.934], [6.402, 5.064, 11.0], [13.393, 9.367, 13.509], [12.071, 9.344, 6.947], [4.023, 9.72, 9.322], [5.642, 1.693, 5.838], [1.595, 0.677, 2.486], [3.214, 12.949, 6.351], [1.783, 10.191, 4.014], [2.392, 2.642, 12.816], [9.617, 12.922, 7.483], [7.516, 6.293, 4.831], [2.03, 6.618, 11.195], [8.296, 12.814, 1.105], [7.588, 9.216, 1.585], [8.92, 1.426, 10.998], [5.193, 12.791, 12.506], [11.299, 1.398, 7.055], [2.615, 3.442, 6.908], [3.53, 9.162, 0.151], [7.53, 3.165, 7.51], [1.467, 6.179, 1.463], [0.188, 7.339, 4.927], [12.347, 3.957, 11.174], [13.0, 11.913, 6.78], [11.316, 4.811, 5.311], [10.999, 7.129, 2.358], [12.79, 0.454, 10.915], [5.175, 6.276, 7.881], [6.947, 9.277, 11.142], [11.785, 11.477, 2.813], [5.402, 1.93, 1.392], [10.578, 8.281, 9.651]]}}, "structure_relaxed_by_dft": {"cubic_cell_side_angstrom": 13.671, "positions_angstrom": {"As": [[0.285, 10.193, 11.277], [12.61, 11.861, 0.571], [7.24, 11.639, 10.945], [6.05, 12.304, 8.811], [9.069, 6.921, 7.943], [5.095, 11.675, 2.728], [2.236, 12.747, 9.52], [1.065, 5.022, 7.77], [8.65, 2.358, 3.526], [6.411, 3.347, 3.675], [7.637, 0.054, 4.56], [11.42, 0.427, 3.606], [9.799, 7.04, 11.697], [7.344, 5.077, 1.315], [7.227, 8.565, 7.791], [12.02, 6.224, 12.355], [1.475, 9.401, 8.256], [11.998, 11.626, 10.377], [8.805, 8.306, 5.898], [12.95, 3.61, 1.312], [1.591, 12.198, 11.839], [13.664, 1.133, 4.453], [3.889, 7.267, 5.647], [2.516, 2.764, 10.293], [4.479, 0.141, 10.003], [3.648, 4.923, 4.886], [0.899, 1.163, 9.247], [9.335, 3.337, 9.691]], "Ge": [[8.424, 7.052, 2.273], [1.82, 7.294, 6.997], [1.349, 5.221, 4.028], [9.01, 1.952, 1.084], [5.91, 8.48, 13.435], [7.765, 0.438, 8.787], [3.434, 10.627, 11.697], [5.67, 5.986, 13.429], [9.246, 3.317, 5.79], [13.206, 3.489, 3.815], [3.071, 12.521, 3.861], [3.192, 5.116, 13.467]], "Si": [[6.472, 13.584, 2.502], [1.161, 4.682, 10.146], [9.05, 4.176, 13.628], [8.717, 4.932, 11.4], [11.17, 5.087, 0.612], [1.575, 10.961, 6.431]], "Te": [[10.591, 11.489, 12.54], [11.634, 1.329, 1.03], [6.422, 11.117, 4.865], [6.225, 5.171, 11.04], [13.6, 9.496, 0.122], [11.674, 9.656, 6.59], [3.914, 9.371, 9.4], [5.574, 1.488, 5.452], [1.722, 0.705, 2.542], [3.164, 12.944, 6.457], [1.844, 10.191, 4.037], [2.654, 2.57, 12.904], [9.552, 12.796, 7.486], [7.451, 6.484, 4.597], [2.325, 6.496, 11.407], [8.249, 13.039, 0.798], [7.824, 9.39, 1.245], [8.625, 1.275, 11.148], [5.171, 12.634, 12.283], [10.978, 1.536, 6.764], [3.251, 3.705, 7.165], [3.44, 9.225, 0.181], [7.134, 2.915, 8.14], [1.597, 6.224, 1.61], [0.1, 7.37, 5.028], [12.446, 4.157, 10.803], [12.99, 12.053, 6.847], [11.633, 4.517, 5.624], [11.024, 6.982, 2.258], [12.611, 0.513, 10.898], [5.483, 6.577, 7.616], [6.778, 9.012, 10.992], [11.74, 11.528, 3.004], [5.48, 2.064, 1.569], [10.831, 8.228, 9.356]]}}, "run_times": ["a learned potential's quench at 0.5 K/ps in LAMMPS, 4 melts to a run, 4 runs (400 atoms): 4,292 to 7,811 s each on 4 vCPUs (AMD EPYC, Intel Xeon).", "a learned potential's quench of 6 small cells in LAMMPS (80 atoms): 217 s on 4 vCPUs (AMD EPYC).", "r²SCAN-D3 relaxation, 6 runs (79 to 81 atoms): 116 to 327 s each on 16 vCPUs (AMD EPYC, Intel Xeon).", "r²SCAN-D3 single point, 6 runs (79 to 81 atoms): 9 to 27 s each on 16 vCPUs (AMD EPYC, Intel Xeon).", "HSE06 single point, 6 runs (79 to 81 atoms): 25 to 77 s each on 16 vCPUs (AMD EPYC, Intel Xeon)."]}